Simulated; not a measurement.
{"series": "Core-level shifts of the host's atoms around a guest on a site of Se next to a vacancy of Se in zinc-blende ZnSe", "what_changes": "the guest and the charge, and with them at times the shape or the kind of site", "about": "These values are gathered from the members' own records, and the series may have further members that aren't given here. A pair of members is compared in the methods that have both. The methods disagree on it if two put it in opposite orders, each by more than any stated margin, and it's otherwise too close to tell if one is within that margin. Signs are counted likewise. A percentage is null where the mean size is within the margin. Agreement between methods doesn't show that they're right.", "quantities": [{"quantity": "the Zn 2p shift of the defect's own Zn, or else of the one whose bonds it changes most, or if our count of bonds finds none, of the one within 5.5 Å that has the largest initial-state shift, against its own site in the perfect crystal (or, if it's on none, the mean of the sites), in eV", "methods_and_checks": ["Each is a ΔSCF shift in VASP, with a whole core hole, on r²SCAN's structure in a cell of 216 sites, and is positive for a higher binding energy. A small v is a vacancy. This method missed its lab check: r²SCAN's shifts of hosts' atoms were a mean 56% off those measured for the same bonds at surfaces, at interfaces and in films, mostly too large at charged defects and too small at neutral ones, and its shifts of guests were 89% off. That of Si–H in silicon had the wrong sign, and no metal's line was checked."], "members": [{"member": "N_Se–v_Se(+1)", "note": "The Zn is on or near a site of its own, 1.9 Å from the nearest part of the defect, and has 1 N at 1.91 Å and 2 Se at 2.46 Å.", "r²SCAN": 0.41, "HSE06": 0.43, "PBEsol": 0.4}, {"member": "N_Se–v_Se(-1)", "note": "The Zn is on or near a site of its own, 1.9 Å from the nearest part of the defect, and has 1 N at 1.91 Å and 2 Se at 2.46 Å.", "r²SCAN": -0.18, "HSE06": -0.18, "PBEsol": -0.19}], "agreement": {"margin": 0.1, "all methods": {"on_each_member's_sign": {"agree": 2, "disagree": 0}, "on_each_pair's_order": {"agree": 1, "disagree": 0}}, "HSE06 against r²SCAN": {"on_each_member's_sign": {"agree": 2, "disagree": 0}, "on_each_pair's_order": {"agree": 1, "disagree": 0}, "mean_difference": 0.01, "mean_absolute_difference_as_percent_of_the_mean_size": 3.4, "mean_absolute_difference_in_changes_between_members_as_percent_of_their_mean_size": 3.4}, "PBEsol against r²SCAN": {"on_each_member's_sign": {"agree": 2, "disagree": 0}, "on_each_pair's_order": {"agree": 1, "disagree": 0}, "mean_difference": -0.01, "mean_absolute_difference_as_percent_of_the_mean_size": 3.4, "mean_absolute_difference_in_changes_between_members_as_percent_of_their_mean_size": 0.0}}}, {"quantity": "the Se 3d shift of any Se that is bonded to H, or else of the defect's own Se, or else of the one whose bonds it changes most, or if our count of bonds finds none, of the one within 5.5 Å that has the largest initial-state shift, against its own site in the perfect crystal (or, if it's on none, the mean of the sites), in eV", "methods_and_checks": ["Each is a ΔSCF shift in VASP, with a whole core hole, on r²SCAN's structure in a cell of 216 sites, and is positive for a higher binding energy. A small v is a vacancy. This method missed its lab check: r²SCAN's shifts of hosts' atoms were a mean 56% off those measured for the same bonds at surfaces, at interfaces and in films, mostly too large at charged defects and too small at neutral ones, and its shifts of guests were 89% off. That of Si–H in silicon had the wrong sign, and no metal's line was checked."], "members": [{"member": "N_Se–v_Se(+1)", "note": "The Se is on or near a site of its own, 4.0 Å from the nearest part of the defect, and has 4 Zn at 2.37 to 2.50 Å. It was chosen for its initial-state shift.", "r²SCAN": 0.53, "HSE06": 0.54, "PBEsol": 0.49}, {"member": "N_Se–v_Se(-1)", "note": "The Se is on or near a site of its own, 3.9 Å from the nearest part of the defect, and has 4 Zn at 2.44 to 2.55 Å. It was chosen for its initial-state shift.", "r²SCAN": -0.41, "HSE06": -0.41, "PBEsol": -0.38}], "agreement": {"margin": 0.1, "all methods": {"on_each_member's_sign": {"agree": 2, "disagree": 0}, "on_each_pair's_order": {"agree": 1, "disagree": 0}}, "HSE06 against r²SCAN": {"on_each_member's_sign": {"agree": 2, "disagree": 0}, "on_each_pair's_order": {"agree": 1, "disagree": 0}, "mean_difference": 0.005, "mean_absolute_difference_as_percent_of_the_mean_size": 1.1, "mean_absolute_difference_in_changes_between_members_as_percent_of_their_mean_size": 1.1}, "PBEsol against r²SCAN": {"on_each_member's_sign": {"agree": 2, "disagree": 0}, "on_each_pair's_order": {"agree": 1, "disagree": 0}, "mean_difference": -0.005, "mean_absolute_difference_as_percent_of_the_mean_size": 7.4, "mean_absolute_difference_in_changes_between_members_as_percent_of_their_mean_size": 7.4}}}]}